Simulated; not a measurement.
{"material": "Cmcm Zr₃AlN(021) on Fm-3m MgS(100)", "family": "metals on semiconductors and insulators", "design": {"substrate": "MgS", "film": "Zr3AlN", "fit": 1}, "method": "One abrupt interface between two stoichiometric slabs in vacuum, at 0 K, with the film strained to the substrate. Indices are on the axes of each space group's standard setting. Each crystal was relaxed beforehand in r²SCAN+rVV10 in VASP. The learned potential PET-MAD ranked its faces and endings, and with D3 chose the arrangement, and but for magnetic metals and some other magnets set the film's thinning and inner displacements and each slab's far face, which DFT holds as they are. r²SCAN+rVV10 in our DFT code (PAW, 480 eV, dipole correction) relaxed up to 6 Å on each side of the interface, and the same atoms of each slab alone, for up to three pairs of endings. The values are those of the pair with the highest work of separation less the cost of its two cuts, which is the potential's less what the bare slabs gain in DFT. Band edges are those of the unstrained bulk crystals in HSE06, plus any spin–orbit shift from r²SCAN in VASP, lined up by the atoms' potentials in each slab's middle, and followed to the interface along any field there.", "check_against_measurements": {"summary": "The barriers were compared with published measurements on 249 pairs, whatever face was measured and with a pair's two barriers related by its measured gap, and were 0.45 eV off for electrons and 0.53 for holes (root mean square), with the largest misses on wide gaps. Their differences between two substrates under one metal beat predicting none, though for electrons only narrowly without the gaps of over 5 eV, but those between two metals on one substrate didn't: they were 0.44 eV off against 0.38, though 70% of those measured at 0.2 eV or more had the right sign. The works were compared with those of 62 pairs, mostly from liquid drops on ceramics or glass and then raised by 28% (the median by which the solid metals' calculated surface energies exceed their liquids' measured surface tensions), and were 0.76 J/m² too high on average, most of all on nitrides, SiC and diamond, and their differences were worse than predicting none (1.04 against 0.54 J/m²). The dipole is unchecked. Where two metals' barriers were calculated to differ by 0.65 eV or more, the measured difference was typically a third of that, so a ranking of metals is the calculation's, and may not hold in real contacts. The 25 electron barriers that were calculated at 0.6 eV or less, with 1.5 eV or more for holes, were 0.5 eV too low on average. About a fifth of the library was added after this comparison: most of its magnets, ordered alloys and semimetals, every crystal of over 24 atoms, and those with Pr, Nd or a noble gas. Eleven electron barriers with those metals, seven of them Cr's, were then 0.77 eV off, or 0.43 without Cr on BN, which was 2.2 eV too low. Three more were stopped unfinished.", "properties": {"electron barrier": {"bar": "missed, with an error in a change of substrate of 0.63 eV, against a bar of 0.40 and 1.31 for predicting no change", "least_change_taken_as_resolved": "0.65 eV"}, "hole barrier": {"bar": "missed, with an error in a change of substrate of 0.80 eV, against a bar of 0.40 and 1.71 for predicting no change", "least_change_taken_as_resolved": "0.8 eV"}}, "failed": {"a barrier's change between two metals on one substrate": "an error of 0.44 eV, against a bar of 0.40 and 0.38 for predicting no change", "work of separation": "an error in a change of 1.04 J/m², against a bar of 0.45 and 0.54 for predicting no change"}}, "known_limit": "Against measurements of liquid metals on crystals with a gap, this method's works of separation did worse than predicting no change. They are those of ideal, clean faces, and can be many times the measured ones, above all on diamond, SiC and nitrides. Our DFT code often warns that a k-mesh, which is shifted off Γ, lacks the crystal's symmetry. For 107 bulk crystals with that warning, the HSE06 gaps were within 0.1 eV of VASP's. Its effect on the slabs is untested.", "warnings": ["Nothing tests how far the two crystals would react in time, or whether this interface could be grown. Other faces, endings or oxygen contents can give very different values."], "substrate": {"formula": "MgS", "space_group": "Fm-3m", "lattice_lengths_A": [5.18, 5.18, 5.18], "face": "(100)", "cells_in_the_ending": 1, "outer_planes_before_relaxing": "MgS, MgS at 2.6 Å", "on_the_relaxed_bare_face": "each element's outermost atom lies at a depth of 0.0 Å for S and 0.2 Å for Mg", "hse06_gap_eV": 3.83, "r2scan_rvv10_gap_without_spin_orbit_coupling_eV": 3.46, "spin_orbit_coupling_included": false, "bare_ionisation_energy_eV": 5.99, "bare_electron_affinity_eV": 2.16}, "film": {"formula": "Zr3AlN", "space_group": "Cmcm", "lattice_lengths_A": [3.361, 11.527, 8.983], "face": "(021)", "cells_in_the_ending": 1, "outer_planes_before_relaxing": "Zr, Zr₂Al at 0.6 Å, N at 1.6 Å, Zr₂Al at 2.7 Å", "on_the_relaxed_bare_face": "each element's outermost atom lies at a depth of 0.0 Å for Zr, 0.2 Å for Al and 1.6 Å for N", "note": "The lattice lengths are the unstrained crystal's, and the bare levels the strained film's.", "bare_work_function_eV": 4.02}, "fit": "3 cells of Zr₃AlN(021) on 8 of MgS(100), with [100] along [010], in 107.3 Å² and 202 atoms; the film is strained by +2.8% and −2.9% in the plane and −0.2% along its normal", "values": {"electron_barrier_eV": 0.42, "hole_barrier_eV": 3.41, "work_of_separation_J_per_m2": 1.28, "shortest_distance_across_A": 2.66, "interface_dipole_eV": 1.44}, "standard_errors": {}, "definitions": {"electron_barrier_eV": "The substrate's conduction edge less the Fermi level.", "hole_barrier_eV": "The Fermi level less the substrate's valence edge.", "work_of_separation_J_per_m2": "The energy to part the interface into two relaxed slabs, with the film still strained.", "shortest_distance_across_A": "The shortest distance between an atom of the substrate and one of the film.", "interface_dipole_eV": "How far joining raises the film's levels against the substrate's, from where a common vacuum level puts them."}, "search": ["the learned potential PET-MAD, with D3's dispersion, relaxed 30 placings of 3 pairs of endings, and has a work of separation of 1.59 J/m² for this one", "MgS ends, before relaxing and in one cell of its face, in MgS, MgS at 2.6 Å", "Zr₃AlN ends, before relaxing and in one cell of its face, in Zr, Zr₂Al at 0.6 Å, N at 1.6 Å, Zr₂Al at 2.7 Å"], "other_endings": ["in the same DFT with Zr₃AlN ending in N, Zr₂Al at 1.1 Å, Zr at 1.6 Å, N at 2.4 Å, which ranks 0.13 J/m² behind: electron barrier 0.68 eV, hole barrier 3.15 eV, dipole +1.36 eV and work of separation 1.20 J/m², with a bare work function of 4.20 eV for Zr₃AlN and N–Mg nearest across (its joined cell's furthest atom, of N, moved 2.00 Å; less sure, for a rearranged joined cell)", "in the same DFT with Zr₃AlN ending in N, Zr at 0.8 Å, Zr₂Al at 1.3 Å, N at 2.4 Å, which ranks 0.45 J/m² behind: electron barrier 0.81 eV, hole barrier 3.02 eV, dipole +1.44 eV and work of separation 0.83 J/m², with a bare work function of 4.41 eV for Zr₃AlN and N–Mg nearest across (its joined cell's furthest atom, of S, moved 0.81 Å)"], "bonding": "shortest distance across 2.66 Å (Zr–S, the film's atom first); contacts within 1.17 times their covalent radii and 0.7 Å of both atoms' shortest: Zr–S 13.0 per nm² at 2.66–3.20 Å, Al–Mg 2.8 per nm² at 2.88–2.89 Å, Zr–Mg 13.0 per nm² at 2.94–3.30 Å", "structure": {"cell_A": [[-7.326, 7.326, 0.0], [-3.663, -10.989, 0.0], [0.0, 0.0, 44.8]], "symbols": "Mg S Mg S Mg S Mg S Mg S Mg S Mg S Mg S Mg S Mg S Mg S Mg S Mg S Mg S Mg S Mg S Mg S Mg S Mg S Mg S Mg S Mg S Mg S Mg S Mg S Mg S Mg S Mg S Mg S Mg S Mg S Mg S Mg S Mg S Mg S Mg S Mg S Mg S Mg S Mg S Mg S Mg S Mg S Mg S Mg S Mg S Mg S Mg S Mg S Mg S Mg S Mg S Mg S Mg S Mg S Mg S N Zr Al Zr Zr N Zr Zr Al Zr N Zr Al Zr Zr N Zr Zr Al Zr N Zr Al Zr Zr N Zr Zr Al Zr N Zr Al Zr Zr N Zr Zr Al Zr N Zr Al Zr Zr N Zr Zr Al Zr N Zr Al Zr Zr N Zr Zr Al Zr N Zr Al Zr Zr N Zr Zr Al Zr N Zr Al Zr Zr N Zr Zr Al Zr N Zr Al Zr Zr N Zr Zr Al Zr", "substrate_atoms": 112, "positions_from_the_learned_potential_A": [[-3.67, -0.0, 7.04], [-5.5, -1.84, 6.86], [-5.49, -1.83, 9.47], [-7.33, -0.0, 9.55], [-7.33, -3.66, 12.11], [-5.49, -1.83, 12.11], [-5.49, -1.83, 14.7], [-3.66, -3.66, 14.7], [-7.33, -3.66, 17.29], [-5.49, -1.83, 17.29], [-5.5, -1.82, 19.86], [-7.3, -3.68, 19.96], [-7.33, -3.52, 22.45], [-5.43, -1.8, 22.75], [-3.67, 3.66, 7.04], [-5.5, 1.83, 6.86], [-5.49, 1.83, 9.47], [-7.33, 3.66, 9.55], [-7.33, 0.0, 12.11], [-5.49, 1.83, 12.11], [-5.49, 1.83, 14.7], [-3.66, -0.0, 14.7], [-7.33, 0.0, 17.29], [-5.49, 1.83, 17.29], [-5.52, 1.8, 19.83], [-7.32, -0.01, 20.0], [-7.45, -0.08, 22.65], [-5.5, 1.72, 22.6], [-7.33, -3.66, 7.04], [-5.5, 5.49, 6.86], [-5.49, 5.49, 9.47], [-7.33, 7.32, 9.55], [-7.33, 3.66, 12.11], [-5.49, 5.49, 12.11], [-5.49, 5.49, 14.7], [-3.66, 3.66, 14.7], [-7.33, 3.66, 17.29], [-5.49, 5.49, 17.29], [-9.15, -5.48, 19.81], [-7.32, 3.69, 19.95], [-7.32, 3.58, 22.4], [-5.43, 5.41, 22.76], [-7.33, 3.66, 7.04], [-1.83, -5.5, 6.86], [-9.16, 1.83, 9.47], [-3.66, -3.67, 9.55], [-3.66, -7.33, 12.11], [-1.83, -5.49, 12.11], [-1.83, -5.49, 14.7], [-7.33, -0.0, 14.7], [-3.66, -7.33, 17.29], [-1.83, -5.49, 17.29], [-9.13, 1.82, 19.87], [-3.68, -7.28, 19.93], [-3.59, -7.33, 22.44], [-9.09, 1.85, 22.72], [-0.0, -0.0, 7.04], [-1.83, -1.84, 6.86], [-1.83, -1.83, 9.47], [-3.66, -0.0, 9.55], [-3.66, -3.66, 12.11], [-1.83, -1.83, 12.11], [-1.83, -1.83, 14.7], [-7.33, 3.66, 14.7], [-3.66, -3.66, 17.29], [-1.83, -1.83, 17.29], [-1.84, -1.84, 19.81], [-3.65, -3.65, 20.0], [-3.68, -3.79, 22.5], [-1.83, -1.73, 22.79], [-3.67, -7.33, 7.04], [-1.83, 1.83, 6.86], [-1.83, 1.83, 9.47], [-3.66, 3.66, 9.55], [-3.66, 0.0, 12.11], [-1.83, 1.83, 12.11], [-1.83, 1.83, 14.7], [-0.0, -0.0, 14.7], [-3.66, 0.0, 17.29], [-1.83, 1.83, 17.29], [-5.48, -9.14, 19.82], [-3.64, -0.01, 19.87], [-3.74, -0.03, 22.29], [-5.53, -9.08, 22.51], [-3.67, -3.66, 7.04], [-5.5, -5.5, 6.86], [-5.49, -5.5, 9.47], [-7.33, -3.67, 9.55], [-3.66, 3.66, 12.11], [-5.49, -5.49, 12.11], [-5.49, -5.49, 14.7], [-3.66, -7.33, 14.7], [-3.66, 3.66, 17.29], [-5.49, -5.49, 17.29], [-5.5, -5.48, 19.82], [-3.69, 3.66, 19.86], [-7.26, -7.32, 22.26], [-5.58, -5.5, 22.74], [-7.33, -0.0, 7.04], [-9.16, -1.84, 6.86], [-9.16, -1.83, 9.47], [-3.66, -7.33, 9.55], [0.0, 0.0, 12.11], [-9.16, -1.83, 12.11], [-9.16, -1.83, 14.7], [-7.33, -3.66, 14.7], [0.0, 0.0, 17.29], [-9.16, -1.83, 17.29], [-9.16, -1.82, 19.85], [-7.34, 7.28, 19.92], [-3.66, -10.9, 22.37], [-9.23, -1.85, 22.43], [-7.93, 4.72, 37.94], [-2.01, -4.0, 37.54], [-5.39, -7.39, 37.12], [-2.58, -7.02, 36.71], [-6.26, 3.95, 37.02], [-3.0, -5.0, 35.79], [-4.63, -9.07, 34.87], [-8.28, 1.93, 34.84], [-7.9, 4.75, 34.63], [-4.04, -6.04, 34.1], [-5.57, -7.57, 33.43], [-5.86, 4.36, 32.68], [-9.31, 0.89, 32.22], [-1.61, -3.61, 32.01], [-4.04, -8.48, 31.97], [-6.94, 3.27, 31.0], [-3.72, -5.73, 30.02], [-7.38, 5.28, 29.99], [-5.77, -7.77, 29.78], [-7.99, 2.21, 29.25], [-9.5, 0.66, 28.57], [-3.74, -8.14, 27.83], [-1.15, -3.02, 27.25], [-5.61, 4.65, 27.28], [-3.09, -5.09, 27.2], [-7.3, -6.86, 26.23], [-7.89, 2.39, 25.19], [-5.5, -7.41, 24.9], [-2.78, -6.8, 25.1], [-7.26, 5.5, 24.75], [-5.49, 2.28, 37.94], [-6.89, 0.88, 37.54], [-10.28, -2.51, 37.12], [-7.46, -2.13, 36.71], [-3.82, 1.51, 37.02], [-7.88, -0.11, 35.79], [-9.51, -4.18, 34.87], [-5.83, -0.51, 34.84], [-5.46, 2.31, 34.63], [-8.93, -1.16, 34.1], [-10.46, -2.69, 33.43], [-3.42, 1.92, 32.68], [-6.87, -1.55, 32.22], [-6.5, 1.28, 32.01], [-8.92, -3.6, 31.97], [-4.5, 0.83, 31.0], [-8.61, -0.84, 30.02], [-4.93, 2.84, 29.99], [-10.66, -2.89, 29.78], [-5.58, -0.23, 29.29], [-7.1, -1.74, 28.57], [-8.57, -3.29, 27.86], [-5.97, 1.75, 27.25], [-3.14, 2.19, 27.2], [-8.04, -0.29, 26.99], [-4.77, -9.24, 26.16], [-5.25, 0.04, 25.03], [-10.05, -2.35, 25.11], [-7.07, -2.26, 25.0], [-5.04, 3.13, 24.76], [-3.05, -0.17, 37.94], [-4.45, -1.56, 37.54], [-7.83, -4.95, 37.12], [-5.02, -4.58, 36.71], [-1.38, -0.94, 37.02], [-5.44, -2.56, 35.79], [-7.07, -6.62, 34.87], [-3.39, -2.95, 34.84], [-3.02, -0.13, 34.63], [-6.48, -3.6, 34.1], [-8.01, -5.13, 33.43], [-0.98, -0.53, 32.68], [-4.43, -4.0, 32.22], [-4.05, -1.16, 32.01], [-6.48, -6.04, 31.97], [-2.05, -1.61, 31.0], [-6.17, -3.28, 30.02], [-2.49, 0.39, 29.99], [-8.22, -5.33, 29.78], [-3.12, -2.66, 29.31], [-4.64, -4.21, 28.63], [-6.16, -5.74, 27.82], [-3.54, -0.62, 27.29], [-0.66, -0.22, 27.25], [-5.52, -2.71, 27.21], [-9.67, -4.34, 26.2], [-3.12, -2.33, 25.11], [-7.78, -4.97, 25.1], [-4.87, -4.57, 25.12], [-2.1, 0.48, 24.69]], "relaxed_positions_A": [[-3.67, -0.0, 7.04], [-5.5, -1.84, 6.86], [-5.49, -1.83, 9.47], [-7.33, -0.0, 9.55], [-7.33, -3.66, 12.11], [-5.49, -1.83, 12.11], [-5.49, -1.83, 14.7], [-3.66, -3.66, 14.7], [-7.33, -3.66, 17.29], [-5.49, -1.83, 17.29], [-5.53, -1.8, 19.94], [-7.31, -3.69, 19.9], [-7.34, -3.55, 22.48], [-5.54, -1.76, 22.52], [-3.67, 3.66, 7.04], [-5.5, 1.83, 6.86], [-5.49, 1.83, 9.47], [-7.33, 3.66, 9.55], [-7.33, 0.0, 12.11], [-5.49, 1.83, 12.11], [-5.49, 1.83, 14.7], [-3.66, 0.0, 14.7], [-7.33, 0.0, 17.29], [-5.49, 1.83, 17.29], [-5.52, 1.8, 19.9], [-7.33, 0.01, 19.87], [-7.46, -0.05, 22.67], [-5.49, 1.74, 22.49], [-7.33, -3.66, 7.04], [-5.5, 5.49, 6.86], [-5.49, 5.49, 9.47], [-7.33, 7.32, 9.55], [-7.33, 3.66, 12.11], [-5.49, 5.49, 12.11], [-5.49, 5.49, 14.7], [-3.66, 3.66, 14.7], [-7.33, 3.66, 17.29], [-5.49, 5.49, 17.29], [-9.14, -5.48, 19.91], [-7.31, 3.7, 19.92], [-7.3, 3.54, 22.44], [-5.43, 5.46, 22.7], [-7.33, 3.66, 7.04], [-1.83, -5.5, 6.86], [-9.16, 1.83, 9.47], [-3.66, -3.67, 9.55], [-3.66, -7.33, 12.11], [-1.83, -5.49, 12.11], [-1.83, -5.49, 14.7], [-7.33, 0.0, 14.7], [-3.66, -7.33, 17.29], [-1.83, -5.49, 17.29], [-9.14, 1.83, 19.94], [-3.68, -7.29, 19.87], [-3.57, -7.33, 22.46], [-9.11, 1.83, 22.56], [-0.0, -0.0, 7.04], [-1.83, -1.84, 6.86], [-1.83, -1.83, 9.47], [-3.66, -0.0, 9.55], [-3.66, -3.66, 12.11], [-1.83, -1.83, 12.11], [-1.83, -1.83, 14.7], [-7.33, 3.66, 14.7], [-3.66, -3.66, 17.29], [-1.83, -1.83, 17.29], [-1.84, -1.85, 19.91], [-3.66, -3.65, 19.96], [-3.69, -3.7, 22.56], [-1.85, -1.75, 22.81], [-3.67, -7.33, 7.04], [-1.83, 1.83, 6.86], [-1.83, 1.83, 9.47], [-3.66, 3.66, 9.55], [-3.66, 0.0, 12.11], [-1.83, 1.83, 12.11], [-1.83, 1.83, 14.7], [0.0, 0.0, 14.7], [-3.66, 0.0, 17.29], [-1.83, 1.83, 17.29], [-5.48, -9.14, 19.88], [-3.63, -0.0, 19.85], [-3.75, -0.03, 22.32], [-5.48, -9.09, 22.48], [-3.67, -3.66, 7.04], [-5.5, -5.5, 6.86], [-5.49, -5.5, 9.47], [-7.33, -3.67, 9.55], [-3.66, 3.66, 12.11], [-5.49, -5.49, 12.11], [-5.49, -5.49, 14.7], [-3.66, -7.33, 14.7], [-3.66, 3.66, 17.29], [-5.49, -5.49, 17.29], [-5.48, -5.48, 19.91], [-3.69, 3.67, 19.84], [-7.26, -7.35, 22.29], [-5.53, -5.54, 22.64], [-7.33, -0.0, 7.04], [-9.16, -1.84, 6.86], [-9.16, -1.83, 9.47], [-3.66, -7.33, 9.55], [0.0, 0.0, 12.11], [-9.16, -1.83, 12.11], [-9.16, -1.83, 14.7], [-7.33, -3.66, 14.7], [0.0, 0.0, 17.29], [-9.16, -1.83, 17.29], [-9.15, -1.81, 19.87], [-7.34, 7.29, 19.89], [-3.62, -10.9, 22.39], [-9.2, -1.84, 22.36], [-7.93, 4.69, 38.02], [-2.0, -4.03, 37.62], [-5.39, -7.42, 37.2], [-2.58, -7.04, 36.8], [-6.26, 3.93, 37.1], [-3.0, -5.02, 35.87], [-4.62, -9.09, 34.95], [-8.27, 1.91, 34.92], [-7.9, 4.73, 34.71], [-4.04, -6.07, 34.18], [-5.57, -7.6, 33.51], [-5.86, 4.33, 32.76], [-9.31, 0.86, 32.3], [-1.61, -3.63, 32.09], [-4.04, -8.51, 32.06], [-6.93, 3.25, 31.08], [-3.72, -5.75, 30.1], [-7.37, 5.25, 30.07], [-5.77, -7.79, 29.86], [-7.98, 2.15, 29.37], [-9.51, 0.63, 28.66], [-3.74, -8.19, 27.87], [-1.11, -3.06, 27.45], [-5.6, 4.61, 27.35], [-3.1, -5.1, 27.29], [-7.31, -6.91, 26.26], [-7.98, 2.5, 25.31], [-5.53, -7.42, 24.91], [-2.79, -6.84, 25.19], [-7.24, 5.45, 24.76], [-5.49, 2.25, 38.02], [-6.89, 0.86, 37.62], [-10.27, -2.53, 37.2], [-7.46, -2.16, 36.8], [-3.82, 1.48, 37.1], [-7.88, -0.14, 35.87], [-9.51, -4.2, 34.95], [-5.83, -0.53, 34.92], [-5.46, 2.29, 34.71], [-8.92, -1.18, 34.18], [-10.45, -2.71, 33.51], [-3.42, 1.89, 32.76], [-6.87, -1.58, 32.3], [-6.49, 1.25, 32.09], [-8.92, -3.62, 32.06], [-4.49, 0.81, 31.08], [-8.61, -0.86, 30.1], [-4.93, 2.81, 30.07], [-10.66, -2.91, 29.86], [-5.59, -0.25, 29.38], [-7.09, -1.77, 28.65], [-8.59, -3.31, 27.91], [-5.98, 1.73, 27.32], [-3.14, 2.16, 27.26], [-8.03, -0.32, 27.08], [-4.8, -9.29, 26.19], [-5.24, -0.02, 25.11], [-10.06, -2.38, 25.21], [-7.09, -2.3, 25.07], [-5.05, 3.04, 24.78], [-3.05, -0.19, 38.02], [-4.45, -1.58, 37.62], [-7.83, -4.97, 37.2], [-5.02, -4.6, 36.8], [-1.37, -0.96, 37.1], [-5.44, -2.58, 35.87], [-7.07, -6.65, 34.95], [-3.39, -2.98, 34.92], [-3.01, -0.16, 34.71], [-6.48, -3.63, 34.18], [-8.01, -5.15, 33.51], [-0.97, -0.55, 32.76], [-4.43, -4.02, 32.3], [-4.05, -1.19, 32.09], [-6.48, -6.07, 32.06], [-2.05, -1.63, 31.08], [-6.16, -3.31, 30.1], [-2.49, 0.37, 30.07], [-8.21, -5.35, 29.86], [-3.14, -2.69, 29.42], [-4.66, -4.25, 28.71], [-6.17, -5.77, 27.87], [-3.54, -0.65, 27.39], [-0.66, -0.26, 27.33], [-5.53, -2.74, 27.27], [-9.7, -4.39, 26.26], [-2.92, -2.45, 25.3], [-7.82, -5.0, 25.16], [-4.82, -4.51, 25.1], [-2.11, 0.46, 24.7]], "largest_force_eV_per_A": 0.042}, "run_times": ["structure search with the learned potential PET-MAD and D3 (202 atoms): 243 s on 16 vCPUs (Intel Xeon).", "r²SCAN+rVV10 potentials and edges of a bulk crystal in our DFT code (2 atoms): 3 s on 16 vCPUs (AMD EPYC).", "HSE06 band edges of a bulk crystal in our DFT code (2 atoms): 4 s on 16 vCPUs (AMD EPYC).", "r²SCAN+rVV10 relaxation of a slab in our DFT code, 7 runs (90 to 202 atoms): 54 to 1,737 s each on 16 vCPUs (AMD EPYC, Intel Xeon).", "r²SCAN+rVV10 single point of a slab in our DFT code, 3 runs (202 atoms): 243 to 513 s each on 60 vCPUs (AMD EPYC, Intel Xeon).", "r²SCAN+rVV10 single point of a slab in our DFT code, 4 runs (90 to 112 atoms): 66 to 211 s each on 16 vCPUs (AMD EPYC, Intel Xeon)."]}